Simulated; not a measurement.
{"material": "P4/nmm PbClF(001) on Fd-3m C(100)", "family": "junctions of semiconductors and insulators", "design": {"substrate": "C", "film": "PbClF", "fit": 1}, "method": "One abrupt interface between two stoichiometric slabs in vacuum, at 0 K, with the film strained to the substrate. Indices are on the axes of each space group's standard setting. Each crystal was relaxed beforehand in r²SCAN+rVV10 in VASP. The learned potential PET-MAD ranked its faces and endings, and with D3 chose the arrangement, and but for magnetic metals and some other magnets set the film's thinning and inner displacements and each slab's far face, which DFT holds as they are. r²SCAN+rVV10 in our DFT code (PAW, 480 eV, dipole correction) relaxed up to 6 Å on each side of the interface, and the same atoms of each slab alone, for up to three pairs of endings. The values are those of the pair with the highest work of separation less the cost of its two cuts, which is the potential's less what the bare slabs gain in DFT. A bare slab of diamond, Si, Ge or SiC is then run again, as a single point, from parallel and opposed spins on its atoms that lack a fourth neighbour. If that lowers it by over 0.02 J/m², the joined cell is run from the same start. The bare slab is also started with 2 µB on any atom that has only two neighbours, and relaxed from that. A cell that spin lowers by over 0.005 J/m², and leaves with a force of over 0.3 eV/Å, is relaxed again with it, and each cell's lowest state counts. That is done for the first pair of endings, and for any other that trails it by less than the first's bare slabs gain plus 0.15 J/m², and their ranking then counts each joined cell's gain too. Band edges are those of the unstrained bulk crystals in HSE06, plus any spin–orbit shift, lined up by the atoms' potentials in each slab's middle, and followed to the interface along any field there. The spin–orbit shifts of PbClF are HSE06's own, on that build. They're how far the whole zone's edges move, against the mean potential, when the coupling is turned on.", "check_against_measurements": {"summary": "The valence offsets were compared with published measurements on 103 pairs, whatever face was measured, and the conduction offsets on 40, many of them derived from measured gaps. They were 0.91 and 0.93 eV off (root mean square). Half of the valence offsets were within 0.38 eV, but 19 missed by over 1 eV, and the worst by 3.9 eV. Sorted afterwards, those with a face that is said to be made neutral by a partly filled plane, or with a warning of a field, did no better than predicting no change, and those with a gap of over 6 eV were about 1.2 eV off. The work and the dipole are unchecked. About a fifth of the library was added after this comparison: most of its magnets, ordered alloys and semimetals, every crystal of over 24 atoms, and those with Pr, Nd or a noble gas.", "properties": {"valence offset": {"bar": "missed, with a mean error in a change of 0.92 eV, against a bar of 0.35 and 1.76 for predicting no change", "least_change_taken_as_resolved": "0.95 eV"}, "conduction offset": {"bar": "missed, with a mean error in a change of 0.70 eV, against a bar of 0.35 and 1.42 for predicting no change", "least_change_taken_as_resolved": "0.95 eV"}}}, "known_limit": "Our DFT code often warns that a k-mesh, which is shifted off Γ, lacks the crystal's symmetry. For 107 bulk crystals with that warning, the HSE06 gaps were within 0.1 eV of VASP's. Its effect on the slabs is untested.", "warnings": ["Nothing tests how far the two crystals would react in time, or whether this interface could be grown. Other faces, endings or oxygen contents can give very different values."], "caution": "Some of these results are doubtful; see the notes after them.", "substrate": {"formula": "C", "space_group": "Fd-3m", "lattice_lengths_A": [3.559, 3.559, 3.559], "face": "(100)", "cells_in_the_ending": 1, "outer_planes_before_relaxing": "C, C at 0.9 Å, C at 1.8 Å, C at 2.7 Å", "hse06_gap_eV": 5.3, "r2scan_rvv10_gap_without_spin_orbit_coupling_eV": 4.34, "spin_orbit_coupling_included": false, "bare_ionisation_energy_eV": null, "bare_electron_affinity_eV": null}, "film": {"formula": "PbClF", "space_group": "P4/nmm", "lattice_lengths_A": [4.088, 4.088, 7.194], "face": "(001)", "cells_in_the_ending": 1, "outer_planes_before_relaxing": "Cl, Pb at 1.0 Å, F₂ at 2.5 Å", "on_the_relaxed_bare_face": "each element's outermost atom lies at a depth of 0.0 Å for Cl, 1.2 Å for Pb and 2.7 Å for F", "note": "The lattice lengths are the unstrained crystal's, and the bare levels the strained film's.", "hse06_gap_eV": 4.19, "r2scan_rvv10_gap_without_spin_orbit_coupling_eV": 3.88, "spin_orbit_coupling_included": true, "bare_ionisation_energy_eV": 8.21, "bare_electron_affinity_eV": 4.02}, "fit": "2 cells of PbClF(001) on 5 of C(100), with [1-10] along [01-3], in 31.7 Å² and 126 atoms; the film is strained by −2.7% and −2.7% in the plane and +3.7% along its normal", "values": {"valence_offset_eV": null, "conduction_offset_eV": null, "work_of_separation_J_per_m2": null, "shortest_distance_across_A": null, "interface_dipole_eV": null, "alignment": null}, "standard_errors": {}, "definitions": {"valence_offset_eV": "The film's valence edge less the substrate's.", "conduction_offset_eV": "The film's conduction edge less the substrate's.", "work_of_separation_J_per_m2": "The energy to part the interface into two relaxed slabs, with the film still strained.", "shortest_distance_across_A": "The shortest distance between an atom of the substrate and one of the film.", "interface_dipole_eV": "How far joining raises the film's levels against the substrate's, from where a common vacuum level puts them."}, "search": ["C ends, before relaxing and in one cell of its face, in C, C at 0.9 Å, C at 1.8 Å, C at 2.7 Å", "PbClF ends, before relaxing and in one cell of its face, in Cl, Pb at 1.0 Å, F₂ at 2.5 Å", "the far face of C, away from the interface, is capped with hydrogen, which the count of atoms includes"], "other_endings": [], "bonding": null, "structure": {"cell_A": [[2.516, 5.033, 0.0], [-5.033, 2.516, 0.0], [0.0, 0.0, 50.4]], "symbols": "C C C C C C C C C C C C C C C C H H C C C C C C C C C C C C C C C C H H C C C C C C C C C C C C C C C C H H C C C C C C C C C C C C C C C C H H C C C C C C C C C C C C C C C C H H Cl Pb F F Pb Cl Cl Pb F F Pb Cl Cl Pb F F Pb Cl Cl Pb F F Pb Cl Cl Pb F F Pb Cl Cl Pb F F Pb Cl", "substrate_atoms": 90, "positions_from_the_learned_potential_A": [[-2.37, 3.78, 7.81], [-2.52, 2.52, 8.65], [-1.26, 2.52, 9.55], [-1.26, 3.77, 10.43], [-2.52, 3.77, 11.32], [-2.52, 2.52, 12.2], [-1.26, 2.52, 13.09], [-1.26, 3.77, 13.98], [-2.52, 3.77, 14.87], [-2.52, 2.52, 15.76], [-1.26, 2.52, 16.65], [-1.26, 3.76, 17.55], [-2.52, 3.75, 18.4], [-2.54, 2.42, 19.28], [-1.32, 2.46, 20.3], [-1.85, 3.76, 20.89], [-2.76, 3.78, 6.8], [-1.36, 3.77, 7.56], [-2.37, 6.29, 7.81], [-2.52, 5.03, 8.65], [-1.26, 5.03, 9.55], [-1.26, 6.29, 10.43], [-2.52, 6.29, 11.32], [-2.52, 5.03, 12.2], [-1.26, 5.03, 13.09], [-1.26, 6.29, 13.98], [-2.52, 6.29, 14.87], [-2.52, 5.03, 15.76], [-1.26, 5.03, 16.65], [-1.26, 6.29, 17.53], [-2.51, 6.32, 18.4], [-2.52, 5.04, 19.2], [-1.35, 5.02, 20.23], [-1.8, 6.3, 20.9], [-2.76, 6.29, 6.8], [-1.36, 6.29, 7.56], [0.15, 1.26, 7.81], [2.51, 5.03, 8.65], [-3.78, 2.52, 9.55], [-3.77, 3.77, 10.43], [-0.0, 1.26, 11.32], [0.0, 0.0, 12.2], [-3.77, 2.52, 13.09], [-3.77, 3.77, 13.98], [-0.0, 1.26, 14.87], [0.0, 0.0, 15.76], [-3.77, 2.52, 16.65], [-3.78, 3.78, 17.53], [-0.0, 1.3, 18.44], [0.02, 0.1, 19.29], [-3.78, 2.52, 20.22], [-3.24, 3.77, 20.9], [-0.25, 1.26, 6.8], [-3.88, 3.77, 7.56], [0.15, 3.78, 7.81], [-0.01, 2.52, 8.65], [1.26, 2.52, 9.55], [1.26, 3.77, 10.43], [-0.0, 3.77, 11.32], [-0.0, 2.52, 12.2], [1.26, 2.52, 13.09], [1.26, 3.77, 13.98], [-0.0, 3.77, 14.87], [-0.0, 2.52, 15.76], [1.26, 2.52, 16.65], [1.25, 3.79, 17.55], [-0.0, 3.78, 18.49], [0.01, 2.54, 19.4], [-3.69, 5.05, 20.23], [1.84, 3.79, 20.89], [-0.25, 3.78, 6.8], [1.15, 3.77, 7.56], [-2.37, 1.26, 7.81], [-0.01, 5.03, 8.65], [1.26, 5.03, 9.55], [-1.26, 1.26, 10.43], [-0.0, 6.29, 11.32], [-0.0, 5.03, 12.2], [1.26, 5.03, 13.09], [-1.26, 1.26, 13.98], [-0.0, 6.29, 14.87], [-0.0, 5.03, 15.76], [1.26, 5.03, 16.65], [-1.26, 1.26, 17.55], [-0.0, 6.25, 18.44], [-0.02, 5.01, 19.4], [1.32, 5.08, 20.31], [-1.25, 1.26, 21.15], [-0.25, 6.29, 6.8], [-1.36, 1.26, 7.56], [-1.26, 1.26, 43.6], [-0.01, 3.77, 42.45], [-1.89, 3.14, 40.9], [0.63, 1.88, 40.91], [-1.26, 1.26, 39.37], [-0.01, 3.77, 38.25], [-1.26, 1.25, 36.06], [-0.0, 3.77, 34.96], [-1.89, 3.14, 33.43], [0.62, 1.88, 33.43], [-1.26, 1.26, 31.9], [-0.01, 3.77, 30.79], [-1.26, 1.25, 28.6], [-0.0, 3.77, 27.43], [-1.88, 3.18, 25.94], [0.64, 1.91, 25.93], [-1.26, 1.26, 23.84], [0.0, 3.77, 23.13], [-2.51, 5.03, 43.6], [-3.78, 2.52, 42.45], [1.88, 4.4, 40.9], [-0.63, 5.66, 40.91], [-2.52, 5.03, 39.37], [-3.78, 2.51, 38.25], [-2.52, 5.03, 36.06], [-3.78, 2.52, 34.96], [1.88, 4.4, 33.43], [-0.63, 5.66, 33.43], [-2.52, 5.03, 31.9], [-3.78, 2.51, 30.79], [-2.52, 5.03, 28.6], [-3.78, 2.51, 27.39], [1.87, 4.37, 25.93], [-0.65, 5.63, 25.93], [-2.53, 5.03, 24.58], [-3.78, 2.51, 23.51]], "relaxed_positions_A": [[-2.37, 3.78, 7.81], [-2.52, 2.52, 8.65], [-1.26, 2.52, 9.55], [-1.26, 3.77, 10.43], [-2.52, 3.77, 11.32], [-2.52, 2.52, 12.2], [-1.26, 2.52, 13.09], [-1.26, 3.77, 13.98], [-2.52, 3.77, 14.87], [-2.52, 2.52, 15.76], [-1.26, 2.52, 16.65], [-1.25, 3.76, 17.55], [-2.52, 3.75, 18.4], [-2.54, 2.43, 19.3], [-1.31, 2.47, 20.3], [-1.84, 3.76, 20.91], [-2.76, 3.78, 6.8], [-1.36, 3.77, 7.56], [-2.37, 6.29, 7.81], [-2.52, 5.03, 8.65], [-1.26, 5.03, 9.55], [-1.26, 6.29, 10.43], [-2.52, 6.29, 11.32], [-2.52, 5.03, 12.2], [-1.26, 5.03, 13.09], [-1.26, 6.29, 13.98], [-2.52, 6.29, 14.87], [-2.52, 5.03, 15.76], [-1.26, 5.03, 16.65], [-1.25, 6.29, 17.53], [-2.51, 6.32, 18.39], [-2.52, 5.03, 19.2], [-1.36, 5.03, 20.24], [-1.81, 6.3, 20.92], [-2.76, 6.29, 6.8], [-1.36, 6.29, 7.56], [0.15, 1.26, 7.81], [2.51, 5.03, 8.65], [-3.78, 2.52, 9.55], [-3.77, 3.77, 10.43], [-0.0, 1.26, 11.32], [0.0, 0.0, 12.2], [-3.77, 2.52, 13.09], [-3.77, 3.77, 13.98], [0.0, 1.26, 14.87], [0.0, 0.0, 15.76], [-3.77, 2.52, 16.65], [-3.78, 3.78, 17.53], [0.0, 1.3, 18.44], [0.02, 0.09, 19.3], [-3.77, 2.52, 20.24], [-3.22, 3.77, 20.92], [-0.25, 1.26, 6.8], [-3.88, 3.77, 7.56], [0.15, 3.78, 7.81], [-0.01, 2.52, 8.65], [1.26, 2.52, 9.55], [1.26, 3.77, 10.43], [-0.0, 3.77, 11.32], [0.0, 2.52, 12.2], [1.26, 2.52, 13.09], [1.26, 3.77, 13.98], [0.0, 3.77, 14.87], [0.0, 2.52, 15.76], [1.26, 2.52, 16.65], [1.25, 3.79, 17.55], [0.0, 3.78, 18.5], [0.02, 2.53, 19.42], [-3.68, 5.04, 20.24], [1.84, 3.8, 20.91], [-0.25, 3.78, 6.8], [1.15, 3.77, 7.56], [-2.37, 1.26, 7.81], [-0.01, 5.03, 8.65], [1.26, 5.03, 9.55], [-1.26, 1.26, 10.43], [-0.0, 6.29, 11.32], [0.0, 5.03, 12.2], [1.26, 5.03, 13.09], [-1.26, 1.26, 13.98], [0.0, 6.29, 14.87], [0.0, 5.03, 15.76], [1.26, 5.03, 16.65], [-1.26, 1.26, 17.55], [-0.0, 6.25, 18.45], [-0.02, 5.02, 19.42], [1.31, 5.08, 20.3], [-1.26, 1.26, 21.14], [-0.25, 6.29, 6.8], [-1.36, 1.26, 7.56], [-1.25, 1.26, 43.6], [-0.0, 3.77, 42.44], [-1.89, 3.15, 40.89], [0.63, 1.88, 40.9], [-1.26, 1.26, 39.36], [-0.0, 3.77, 38.25], [-1.26, 1.26, 36.06], [-0.0, 3.78, 34.95], [-1.89, 3.14, 33.42], [0.63, 1.89, 33.42], [-1.26, 1.26, 31.89], [-0.0, 3.77, 30.79], [-1.26, 1.26, 28.6], [-0.0, 3.77, 27.52], [-1.87, 3.16, 25.98], [0.64, 1.91, 25.98], [-1.26, 1.26, 24.29], [0.0, 3.77, 23.24], [-2.51, 5.03, 43.6], [-3.78, 2.52, 42.44], [1.88, 4.4, 40.89], [-0.63, 5.66, 40.9], [-2.52, 5.03, 39.36], [-3.78, 2.51, 38.25], [-2.52, 5.03, 36.06], [-3.78, 2.52, 34.95], [1.88, 4.4, 33.42], [-0.63, 5.66, 33.42], [-2.52, 5.03, 31.89], [-3.78, 2.51, 30.79], [-2.52, 5.03, 28.6], [-3.78, 2.52, 27.48], [1.87, 4.38, 25.98], [-0.63, 5.63, 25.98], [-2.52, 5.03, 24.58], [-3.78, 2.51, 23.55]], "largest_force_eV_per_A": 0.254}, "spins_of_the_dangling_bonds": ["from a start with 2 µB on any atom with only two neighbours, and in our DFT code's spheres, the 5 atoms with dangling bonds on C's joining face keep 0.16 to 0.64 µB, of both signs, when it's bare, and 0.00 to 0.08 µB, of both signs, in the joined cell, which started with parallel spins", "spin on the dangling bonds of its joining face lowers C's bare slab by 0.17 J/m², once it's relaxed again", "starting the dangling bonds with spin lowers the joined cell by 0.05 J/m²"], "notes_on_the_results": {"warnings": ["Alone, the slab of C has states deep in its gap, as a face that isn't fully reconstructed does. Its bare levels, the dipole and the work may therefore be far from a real surface's, and so may the line-up where the crystals hardly bond.", "The dangling bonds' spins were started only in the collinear ways that the method names, on structures that were found without them. r²SCAN often favours magnetism too much, and the real face may have none.", "The bare face of C has an atom with only two neighbours. Such an atom's two spins can lie parallel or paired at nearly the same energy, with quite different levels.", "The comparison with measurements had no search of the whole zone, and took every spin–orbit shift from r²SCAN, so it doesn't test how the edges of PbClF are found here."], "why_null": "Values of bare_ionisation_energy_eV, bare_electron_affinity_eV, work_of_separation_J_per_m2, interface_dipole_eV, valence_offset_eV, conduction_offset_eV, shortest_distance_across_A, alignment and bonding that aren't known to be sound are left out."}, "run_times": ["structure search with the learned potential PET-MAD and D3 (126 atoms): 723 s on 16 vCPUs (AMD EPYC).", "r²SCAN+rVV10 potentials and edges of a bulk crystal in our DFT code, 2 runs (2 to 6 atoms): 6 to 7 s each on 16 vCPUs (AMD EPYC).", "HSE06 band edges of a bulk crystal in our DFT code, 2 runs (2 to 6 atoms): 4 to 7 s each on 16 vCPUs (AMD EPYC).", "r²SCAN+rVV10 relaxation of a slab in our DFT code, 3 runs (36 to 126 atoms): 42 to 872 s each on 16 vCPUs (AMD EPYC, Intel Xeon).", "r²SCAN+rVV10 single point of a slab in our DFT code, 3 runs (36 to 126 atoms): 16 to 100 s each on 16 vCPUs (Intel Xeon).", "r²SCAN+rVV10 single point of a slab, from further starts of its spins, in our DFT code, 6 runs (90 to 126 atoms): 50 to 178 s each on 16 vCPUs (AMD EPYC, Intel Xeon).", "r²SCAN+rVV10 relaxation of a slab, from further starts of its spins, in our DFT code, 5 runs (90 atoms): 379 to 1,705 s each on 16 vCPUs (AMD EPYC, Intel Xeon).", "HSE06 band edges of C, at listed points and over the zone, in our DFT code (2 atoms): 6 s on 16 vCPUs (AMD EPYC).", "HSE06 band edges of PbClF, at listed points and over the zone, in our DFT code (6 atoms): 9 s on 16 vCPUs (AMD EPYC).", "HSE06 band edges of PbClF over the zone, without and with spin–orbit coupling, each started from r²SCAN, in our DFT code (6 atoms): 44 s on 16 vCPUs (Intel Xeon)."]}